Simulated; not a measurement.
{"series": "Single impacts of an atom at 5 eV on bare Si(100), with buckled dimers (p(2×2)), along the normal, aimed at point 1 of an evenly scattered sequence", "what_changes": "the projectile", "about": "These values are gathered from the members' own records, and the series may have further members that aren't given here. A pair of members is compared in the methods that have both. The methods disagree on it if two put it in opposite orders, each by more than any stated margin, and it's otherwise too close to tell if one is within that margin. Signs are counted likewise. A percentage is null where the mean size is within the margin. Agreement between methods doesn't show that they're right.", "quantities": [{"quantity": "the share of its energy that the projectile takes away, in %", "methods_and_checks": ["Each value is from one trajectory of a neutral atom into a slab at rest, by Born–Oppenheimer dynamics in VASP in the functional that is named. It hasn't been checked against measurements. The periodic cells are small, which can change what leaves and the damage. Such cells were tested against much larger ones with Ar, on a learned potential. Where either cell lost an atom off its top, both lost as many in about 70%. The counts of broken bonds differed by 28% of their mean. Bonds are judged by distance."], "members": [{"member": "H", "note": "In r²SCAN: The H goes right through the slab, and keeps 2.36 eV (47.3% of its energy). Nothing else leaves within 167 fs. No bond is left broken or new. Its own record lists a doubt."}, {"member": "F", "note": "In r²SCAN: The F stays, and once relaxed lies 2.5 Å beneath the host's top, bonded to 1 Si (1.76 Å). Nothing leaves within 243 fs. Once relaxed, atoms of the slab that have moved by over 1 Å: 2 Si (the deepest began 0.7 Å beneath the host's top). The furthest move is 2.10 Å. Bonds between its remaining atoms that are broken: 1 Si–Si. New ones: 2 Si–Si (2.48 to 2.49 Å). Its own record lists a doubt.", "r²SCAN": 0.0}, {"member": "Cl", "note": "In r²SCAN: The Cl stays, and once relaxed lies 1.6 Å above the host's top, bonded to 1 Si (2.08 Å). Nothing leaves within 257 fs. Once relaxed, the slab's remaining atoms are within 0.9 Å of their places, and no bond between them is broken or new.", "r²SCAN": 0.0}]}, {"quantity": "the projectile's greatest depth beneath the host's highest atom, in Å", "methods_and_checks": ["Each value is from one trajectory of a neutral atom into a slab at rest, by Born–Oppenheimer dynamics in VASP in the functional that is named. It hasn't been checked against measurements."], "members": [{"member": "H", "note": "It goes right through the slab. Its own record lists a doubt."}, {"member": "F", "note": "Its own record lists a doubt.", "r²SCAN": 2.75}, {"member": "Cl", "r²SCAN": 0.56}]}, {"quantity": "the greatest kinetic energy of any of the slab's atoms, in eV", "methods_and_checks": ["Each value is from one trajectory of a neutral atom into a slab at rest, by Born–Oppenheimer dynamics in VASP in the functional that is named. It hasn't been checked against measurements."], "members": [{"member": "H", "note": "Its own record lists a doubt.", "r²SCAN": 0.68}, {"member": "F", "note": "Its own record lists a doubt.", "r²SCAN": 1.46}, {"member": "Cl", "r²SCAN": 2.95}]}, {"quantity": "the potential energy at the step with the greatest force on the projectile, in eV", "methods_and_checks": ["Single points in VASP on structures from one r²SCAN trajectory for each member, counted from the slab at rest and the projectile far away. All the methods share those structures, and what an impact leaves is partly chance, so their agreement doesn't make a jump between members a trend. No such energy has been checked against a measurement."], "members": [{"member": "H", "note": "Its own record lists a doubt.", "r²SCAN": 4.51, "r²SCAN+rVV10": 4.47, "PBEsol": 4.23, "RPBE": 4.65}, {"member": "F", "note": "Its own record lists a doubt.", "r²SCAN": -0.84, "r²SCAN+rVV10": -0.92, "PBEsol": -1.44, "RPBE": -0.44}, {"member": "Cl", "r²SCAN": -0.26, "r²SCAN+rVV10": -0.39, "PBEsol": -0.69, "RPBE": 0.18}], "agreement": {"margin": 0.2, "all methods": {"on_each_member's_sign": {"agree": 2, "disagree": 0, "too_close_to_tell": 1}, "on_each_pair's_order": {"agree": 3, "disagree": 0}}, "r²SCAN+rVV10 against r²SCAN": {"on_each_member's_sign": {"agree": 3, "disagree": 0}, "on_each_pair's_order": {"agree": 3, "disagree": 0}, "mean_difference": -0.0833, "mean_absolute_difference_as_percent_of_the_mean_size": 4.5, "mean_absolute_difference_in_changes_between_members_as_percent_of_their_mean_size": 1.7}, "PBEsol against r²SCAN": {"on_each_member's_sign": {"agree": 3, "disagree": 0}, "on_each_pair's_order": {"agree": 3, "disagree": 0}, "mean_difference": -0.437, "mean_absolute_difference_as_percent_of_the_mean_size": 23.4, "mean_absolute_difference_in_changes_between_members_as_percent_of_their_mean_size": 6.0}, "RPBE against r²SCAN": {"on_each_member's_sign": {"agree": 2, "disagree": 0, "too_close_to_tell": 1}, "on_each_pair's_order": {"agree": 3, "disagree": 0}, "mean_difference": 0.327, "mean_absolute_difference_as_percent_of_the_mean_size": 17.5, "mean_absolute_difference_in_changes_between_members_as_percent_of_their_mean_size": 5.6}}}, {"quantity": "the lasting energy of the relaxed slab and of all that left it, in eV", "methods_and_checks": ["Single points in VASP on structures from one r²SCAN trajectory for each member, counted from the slab at rest and the projectile far away. All the methods share those structures, and what an impact leaves is partly chance, so their agreement doesn't make a jump between members a trend. No such energy has been checked against a measurement. The periodic cells are small, which can change what leaves and the damage. Such cells were tested against much larger ones with Ar, on a learned potential. Where either cell lost an atom off its top, both lost as many in about 70%. The counts of broken bonds differed by 28% of their mean. Bonds are judged by distance."], "members": [{"member": "H", "note": "No bond is left broken or new. Its own record lists a doubt."}, {"member": "F", "note": "One k-point couples the damage to its periodic images, so each method's value includes +0.24 eV, by which a shifted 2×2 mesh changes r²SCAN's on the same structures. Its own record lists a doubt.", "r²SCAN": -0.59, "r²SCAN+rVV10": -0.73, "PBEsol": -1.48, "RPBE": -0.2}, {"member": "Cl", "note": "One k-point couples the damage to its periodic images, so each method's value includes +0.29 eV, by which a shifted 2×2 mesh changes r²SCAN's on the same structures.", "r²SCAN": -3.62, "r²SCAN+rVV10": -3.73, "PBEsol": -3.45, "RPBE": -2.78}], "agreement": {"margin": 0.3, "all methods": {"on_each_member's_sign": {"agree": 1, "disagree": 0, "too_close_to_tell": 1}, "on_each_pair's_order": {"agree": 1, "disagree": 0}}, "r²SCAN+rVV10 against r²SCAN": {"on_each_member's_sign": {"agree": 2, "disagree": 0}, "on_each_pair's_order": {"agree": 1, "disagree": 0}, "mean_difference": -0.125, "mean_absolute_difference_as_percent_of_the_mean_size": 5.9, "mean_absolute_difference_in_changes_between_members_as_percent_of_their_mean_size": 1.0}, "PBEsol against r²SCAN": {"on_each_member's_sign": {"agree": 2, "disagree": 0}, "on_each_pair's_order": {"agree": 1, "disagree": 0}, "mean_difference": -0.36, "mean_absolute_difference_as_percent_of_the_mean_size": 25.2, "mean_absolute_difference_in_changes_between_members_as_percent_of_their_mean_size": 35.0}, "RPBE against r²SCAN": {"on_each_member's_sign": {"agree": 1, "disagree": 0, "too_close_to_tell": 1}, "on_each_pair's_order": {"agree": 1, "disagree": 0}, "mean_difference": 0.615, "mean_absolute_difference_as_percent_of_the_mean_size": 29.2, "mean_absolute_difference_in_changes_between_members_as_percent_of_their_mean_size": 14.9}}}]}